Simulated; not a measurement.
{"formula": "SiP2O7", "space_group": "P-1", "property": "Bader charges", "method": {"name": "r²SCAN, with Bader's analysis of the density", "program": "our DFT code", "known_error": "In our tests on over 100 crystals, our DFT code's and VASP's mean charges of an element differed by 0.01 e in the median, and by about 0.3 e at most, in perchlorates, where our DFT code's match a calculation with all the electrons."}, "notes": ["A Bader charge is not an oxidation state: in a salt it's usually smaller, and in an alloy it also counts how the atoms share the space.", "Our own script averages the atoms' charges, and gives any maximum of the density on a bond between two like atoms of a non-metal or metalloid to those atoms.", "The remaining notes are on the crystal's structure and ground state.", "The gap in r²SCAN is typically 20 to 30% too narrow, by our tests."], "values": {"mean_charges_e": {"Si": 3.39, "P": 3.92, "O": -1.6}, "mean_basin_volumes_Å3": {"Si": 2.5, "P": 2.7, "O": 14.1}}, "structure": {"cell": {"a": 4.571, "b": 6.609, "c": 7.523, "alpha": 91.23, "beta": 93.47, "gamma": 104.04}, "sites": [["Si", "1a", 0, 0, 0], ["Si", "1h", 0.5, 0.5, 0.5], ["P", "2i", 0.0093, 0.6367, 0.26], ["P", "2i", 0.3906, 0.7569, 0.8114], ["O", "2i", 0.11, 0.8296, 0.1542], ["O", "2i", 0.1745, 0.3358, 0.5841], ["O", "2i", 0.1933, 0.9088, 0.8286], ["O", "2i", 0.2062, 0.535, 0.8732], ["O", "2i", 0.2821, 0.5547, 0.3141], ["O", "2i", 0.3283, 0.1929, 0.0639], ["O", "2i", 0.4467, 0.7241, 0.6169]], "relaxed_in": "r²SCAN", "starting_structure": "a guess, made by putting other elements into another crystal's structure, and relaxing or resizing it with learned potentials"}, "ground_state": {"method": "r²SCAN", "program": "our DFT code", "energy_above_hull_meV_per_atom": 0, "magnetic_order": "none"}, "notes_on_the_results": {"notes": ["The basins leave out 3% of the cell, where the density is under 0.001 electrons per bohr³."]}, "run_times": {"this_property": ["Our DFT code, r²SCAN single point with Bader charges (20 atoms, 192 k-points): 26 s on 16 vCPUs (Intel Xeon)."]}}